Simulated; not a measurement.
{"material": "amorphous Si₈₂Ta₁₃Mg₅ oxynitride with 39% N", "family": "silicate, aluminate and oxynitride glasses", "design": {"Al": 0, "Mg": 5, "Sr": 0, "La": 0, "Y": 0, "Sc": 0, "Ta": 13, "Ti": 0, "nitrogen": 39}, "nominal_atomic_percent": {"Si": 30.53, "Ta": 4.84, "Mg": 1.86, "O": 38.29, "N": 24.48}, "method": "One small cell of this glass, which a learned potential quenched from the melt. r²SCAN in the DFT code relaxed the atoms without spin, in a cell whose volume the potential had set, and HSE06 was run on the result. A gap lies between a cell's highest filled and lowest empty levels at Γ, so tail and defect states count. The formation energy is from the elements' crystals and O₂ and N₂ molecules, with no correction. The quench is many orders of magnitude faster than any real melt's, and the glass has no hydrogen or pores, so a deposited film may be denser or lighter. This composition may crystallise, unmix or lose nitrogen when it is really melted.", "check_against_measurements": "None of these values has been checked against measurements.", "atoms_in_the_cell": {"Mg": 1, "N": 20, "O": 31, "Si": 25, "Ta": 4}, "shows_crystalline_order": false, "formation_energy_ev_per_atom": -2.064, "r2scan_gap_ev": 3.276, "hse06_gap_ev": 4.268, "relaxation": {"converged": true, "steps": 13, "energy_change_ev": -0.27, "largest_force_left_ev_per_angstrom": 0.05}, "structure_from_the_learned_potential": {"cubic_cell_side_angstrom": 10.213, "positions_angstrom": {"Mg": [[7.791, 2.165, 4.08]], "N": [[6.548, 8.371, 5.602], [1.259, 3.891, 5.086], [8.475, 5.186, 3.14], [1.285, 9.713, 6.369], [2.169, 3.146, 2.502], [1.816, 6.648, 5.978], [9.677, 2.74, 2.71], [4.513, 3.262, 1.702], [7.347, 6.09, 7.306], [10.017, 4.621, 0.458], [2.522, 4.473, 9.782], [3.122, 6.936, 8.72], [3.31, 5.358, 3.82], [3.115, 4.481, 7.082], [8.394, 7.971, 3.541], [9.287, 7.84, 6.323], [6.95, 9.194, 1.097], [4.57, 7.121, 6.763], [3.589, 5.994, 1.464], [9.143, 7.154, 1.342]], "O": [[1.786, 0.53, 1.614], [9.433, 9.865, 1.957], [6.172, 2.235, 0.096], [1.131, 2.256, 0.038], [4.029, 10.015, 5.429], [0.628, 6.164, 3.573], [5.392, 2.991, 7.153], [4.502, 0.432, 1.513], [7.043, 0.376, 8.831], [5.407, 8.496, 9.181], [5.549, 4.73, 9.021], [3.502, 9.595, 7.851], [6.447, 3.586, 3.35], [7.905, 2.985, 8.45], [5.981, 9.874, 3.62], [6.833, 1.503, 2.325], [7.99, 8.243, 8.855], [8.849, 1.503, 0.117], [4.27, 7.958, 3.772], [9.728, 6.468, 8.739], [7.548, 3.841, 1.144], [3.622, 1.967, 9.465], [0.776, 3.492, 7.943], [5.849, 6.144, 2.763], [6.297, 5.53, 5.144], [1.321, 6.875, 0.376], [7.814, 3.232, 5.73], [2.56, 1.827, 6.664], [0.656, 8.687, 4.333], [8.874, 0.027, 5.023], [0.91, 1.315, 4.259]], "Si": [[8.985, 4.124, 1.818], [1.764, 5.533, 4.597], [8.597, 7.158, 7.792], [0.985, 2.87, 3.7], [4.202, 8.149, 8.18], [6.173, 6.789, 6.243], [8.397, 8.604, 1.906], [1.866, 3.361, 6.67], [0.364, 10.198, 4.953], [7.485, 1.801, 9.487], [3.1, 6.192, 7.111], [9.352, 6.623, 3.029], [10.034, 6.342, 0.133], [4.263, 6.55, 2.958], [2.867, 0.182, 6.572], [5.998, 0.103, 2.059], [8.227, 8.637, 5.116], [6.845, 9.135, 9.548], [0.797, 8.056, 5.909], [5.132, 9.023, 4.704], [3.357, 4.384, 2.32], [6.228, 2.969, 1.656], [6.81, 5.145, 3.612], [0.981, 3.756, 9.599], [2.718, 6.132, 10.202]], "Ta": [[3.177, 1.806, 1.097], [4.188, 3.628, 8.618], [0.014, 1.256, 1.383], [6.993, 4.004, 7.156]]}}, "structure_relaxed_by_dft": {"cubic_cell_side_angstrom": 10.213, "positions_angstrom": {"Mg": [[7.782, 2.217, 3.936]], "N": [[6.559, 8.354, 5.588], [1.258, 3.872, 5.106], [8.466, 5.201, 3.083], [1.303, 9.687, 6.358], [2.137, 3.147, 2.51], [1.842, 6.64, 5.986], [9.651, 2.734, 2.692], [4.472, 3.242, 1.704], [7.363, 6.084, 7.337], [10.012, 4.638, 0.452], [2.495, 4.467, 9.778], [3.135, 6.932, 8.72], [3.338, 5.325, 3.874], [3.135, 4.467, 7.116], [8.387, 7.941, 3.551], [9.314, 7.81, 6.322], [6.956, 9.204, 1.083], [4.59, 7.094, 6.758], [3.542, 5.973, 1.515], [9.204, 7.2, 1.35]], "O": [[1.713, 0.533, 1.652], [9.351, 9.914, 2.033], [6.12, 2.31, 10.201], [1.094, 2.259, 0.075], [4.047, 10.006, 5.429], [0.637, 6.141, 3.596], [5.52, 3.25, 7.183], [4.474, 0.41, 1.487], [7.011, 0.394, 8.818], [5.453, 8.46, 9.156], [5.229, 4.908, 9.355], [3.528, 9.579, 7.85], [6.421, 3.613, 3.304], [7.953, 2.97, 8.385], [5.968, 9.852, 3.588], [6.761, 1.52, 2.259], [8.045, 8.292, 8.847], [8.79, 1.515, 0.125], [4.231, 7.96, 3.793], [9.755, 6.478, 8.744], [7.535, 3.822, 1.098], [3.59, 1.955, 9.508], [0.79, 3.438, 7.953], [5.832, 6.188, 2.805], [6.384, 5.483, 5.171], [1.354, 6.877, 0.377], [7.967, 3.183, 5.603], [2.586, 1.804, 6.656], [0.647, 8.663, 4.322], [8.89, 10.192, 5.047], [0.887, 1.306, 4.273]], "Si": [[8.962, 4.127, 1.772], [1.79, 5.514, 4.624], [8.612, 7.155, 7.81], [0.972, 2.863, 3.706], [4.224, 8.131, 8.179], [6.196, 6.776, 6.25], [8.383, 8.594, 1.923], [1.891, 3.347, 6.692], [0.365, 10.167, 4.95], [7.463, 1.829, 9.439], [3.126, 6.165, 7.133], [9.38, 6.626, 3.025], [10.071, 6.362, 0.14], [4.232, 6.546, 2.99], [2.874, 0.157, 6.577], [5.966, 0.094, 2.029], [8.247, 8.606, 5.129], [6.861, 9.147, 9.529], [0.822, 8.027, 5.884], [5.127, 9.005, 4.698], [3.336, 4.36, 2.364], [6.178, 2.991, 1.587], [6.805, 5.161, 3.588], [0.976, 3.745, 9.602], [2.741, 6.109, 10.209]], "Ta": [[3.137, 1.787, 1.093], [4.204, 3.666, 8.705], [10.184, 1.254, 1.384], [7.185, 4.001, 7.009]]}}, "run_times": ["a learned potential's quench at 7 K/ps in LAMMPS, 4 melts to a run, 4 runs (397 to 403 atoms): 5,185 to 5,929 s each on 4 vCPUs (AMD EPYC).", "a learned potential's quench of 6 small cells in LAMMPS (81 atoms): 367 s on 4 vCPUs (AMD EPYC).", "r²SCAN relaxation, 6 runs (80 to 83 atoms): 25 to 115 s each on 16 vCPUs (AMD EPYC).", "r²SCAN single point, 6 runs (80 to 83 atoms): 6 to 18 s each on 16 vCPUs (AMD EPYC, Intel Xeon).", "HSE06 single point, 6 runs (80 to 83 atoms): 13 to 35 s each on 16 vCPUs (AMD EPYC, Intel Xeon)."]}